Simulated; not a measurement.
{"series": "Adsorption of the methylchlorosilanes on hydroxylated hexagonal La₂O₃(0001), with 10.0 OH per nm²", "what_changes": "the number of Cl", "about": "These values are gathered from the members' own records, and the series may have further members that aren't given here. A pair of members is compared in the methods that have both. The methods disagree on it if two put it in opposite orders, each by more than any stated margin, and it's otherwise too close to tell if one is within that margin. Signs are counted likewise. A percentage is null where the mean size is within the margin. Agreement between methods doesn't show that they're right.", "quantities": [{"quantity": "adsorption energy, in eV", "methods_and_checks": ["Plane-wave PAW DFT, with one adsorbate in a periodic slab's cell. A learned potential proposed the poses, r²SCAN+rVV10 relaxed the best, and the other functionals took its lowest structure, which they relaxed again on metals and left as it was elsewhere, so another form may be lower in them. Each value is for the lowest structure found in which the adsorbate stays whole, counted from the clean slab and the free adsorbate, and is negative for binding. A member that reacted in every start, or in effect in its lowest structure, is missing. Reactions weren't searched for and no barrier was calculated, so a member with no remark on a lower product may be only metastable too. Members can also differ in their cell, as each one's coverage shows, and unlike surfaces in their slab's thickness and in how fully they're ended."], "members": [{"member": "SiMe4", "note": "0.8 per nm²; no bond to the surface; counted from a metastable form of the clean slab; its class is unchecked against measurements", "r²SCAN+rVV10": -0.52, "rev-vdW-DF2": -0.41, "RPBE-D3": -0.58, "HSE06-D3": -0.67, "ωB97M-V": -0.54}, {"member": "SiMe3Cl", "note": "0.8 per nm²; hydrogen-bonded; counted from a metastable form of the clean slab; the search also met a lower product of a reaction, at -2.42 eV in r²SCAN+rVV10; its class is unchecked against measurements", "r²SCAN+rVV10": -0.6, "rev-vdW-DF2": -0.51, "RPBE-D3": -0.68, "HSE06-D3": -0.78, "ωB97M-V": -0.63}, {"member": "SiCl4", "note": "0.8 per nm²; Si bonded to the surface's O at 1.60 Å, hydrogen-bonded, with 1 O–H bond of the slab opened; counted from a metastable form of the clean slab; the search also met a lower product of a reaction, at -3.16 eV in r²SCAN+rVV10; its class is unchecked against measurements", "r²SCAN+rVV10": -2.57, "rev-vdW-DF2": -2.28, "RPBE-D3": -2.1, "HSE06-D3": -2.87, "ωB97M-V": -2.56}], "agreement": {"margin": 0.05, "all methods": {"on_each_member's_sign": {"agree": 3, "disagree": 0}, "on_each_pair's_order": {"agree": 3, "disagree": 0}}, "rev-vdW-DF2 against r²SCAN+rVV10": {"on_each_member's_sign": {"agree": 3, "disagree": 0}, "on_each_pair's_order": {"agree": 3, "disagree": 0}, "mean_difference": 0.163, "mean_absolute_difference_as_percent_of_the_mean_size": 13.3, "mean_absolute_difference_in_changes_between_members_as_percent_of_their_mean_size": 9.8}, "RPBE-D3 against r²SCAN+rVV10": {"on_each_member's_sign": {"agree": 3, "disagree": 0}, "on_each_pair's_order": {"agree": 3, "disagree": 0}, "mean_difference": 0.11, "mean_absolute_difference_as_percent_of_the_mean_size": 16.5, "mean_absolute_difference_in_changes_between_members_as_percent_of_their_mean_size": 26.8}, "HSE06-D3 against r²SCAN+rVV10": {"on_each_member's_sign": {"agree": 3, "disagree": 0}, "on_each_pair's_order": {"agree": 3, "disagree": 0}, "mean_difference": -0.21, "mean_absolute_difference_as_percent_of_the_mean_size": 17.1, "mean_absolute_difference_in_changes_between_members_as_percent_of_their_mean_size": 7.3}, "ωB97M-V against r²SCAN+rVV10": {"on_each_member's_sign": {"agree": 3, "disagree": 0}, "on_each_pair's_order": {"agree": 3, "disagree": 0}, "mean_difference": -0.0133, "mean_absolute_difference_as_percent_of_the_mean_size": 1.6, "mean_absolute_difference_in_changes_between_members_as_percent_of_their_mean_size": 2.0}}}]}